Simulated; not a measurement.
{"reaction": "MoF6 + In(CH3)3 → Mo(CH3)F5 + In(CH3)2F", "what": "Exchange of ligands in the gas: F on Mo changes places with CH3 on the In of In(CH3)3.", "about": "One reaction of two uncharged molecules in the gas. The first is a precursor for atomic layer or chemical vapour deposition, a fragment of one or the product of its earlier exchanges, and the other a co-reactant, etchant, by-product or radical that it may meet. Such reactions run where doses overlap, and are only analogues of those on a surface. The reaction was listed by rule, so the same pair may react faster in another way, and its molecules may never have been made. Each is taken as a monomer, though some, such as BH3 and many of Al's, dimerise. Formulas show which atoms are joined, and no multiple bonds.", "method": {"program": "PySCF 2.15.1, in Gaussian basis sets with density fitting. Elements beyond Kr have scalar-relativistic core potentials, and lighter ones no relativity.", "search": "The learned potential OrbMol-v2 searched each molecule's shapes, conformers and spins. It sought the path from random guesses with the bonds half made, and by drawing the free molecules together, and followed each saddle down on both sides. Isomers of one complex are taken to interconvert freely.", "structures": "The lowest few forms of each molecule and the lowest path's saddles were relaxed in ωB97X-D3(BJ), in def2-TZVP with def2-SVP on C and H. So were that path's intermediates, and the reactants' complex and the deepest one where the potential binds them by over 34 kJ/mol, in one whole spin. That functional also gave the harmonic vibrations (by finite differences), the dipoles, the Mayer bond orders and the Hirshfeld charges, whose free atoms are spherical, spin-restricted Hartree–Fock ones. A structure that is marked as repeated is ωB97X-V's instead, as are its vibrations.", "energies": "Single points on those structures in def2-TZVPD, with no counterpoise correction. ωB97M-V is the main method, and each molecule has the spin that is lowest in it. Open shells are unrestricted, and so is a singlet saddle, pair's complex or molecule with a partly filled d shell, where ωB97X-D3(BJ) finds that lower. Those states were tested for stability only in that functional, from which the others start. The d⁰ molecules of Cr, Ru and Os were tested too, unless a doubt says otherwise, but are taken as open shells only where all four functionals prefer that by 8 kJ/mol or more, since exact exchange favours it. Other singlet molecules are restricted and untested. r²SCAN has no exact exchange, and usually puts barriers too low. Spin–orbit coupling is left out, but for the levels of free O, OH and halogen atoms, which are from separate first-order PBE0 runs in our DFT code.", "CCSD(T)": "On restricted Hartree–Fock orbitals with a frozen core, in def2-TZVPP, plus MP2's change on going to def2-QZVPP. It isn't extrapolated to a complete basis. Transition metals' outer s and p shells, and the d shells of Ga to Br and In to I, are correlated in these valence bases with no counterpoise correction, which overbinds their saddles and complexes (by up to 26 kJ/mol, or 39%, in a few tests in MP2).", "thermal_terms": "Ideal gases at 1 bar, of rigid rotors with unscaled harmonic vibrations, each in one conformer. The entropy of modes under about 100 cm⁻¹ is damped by Grimme's formula. All the methods share these terms.", "rates": "Transition-state theory from the free reactants over each saddle, with Eckart's tunnelling. That is in series with their meeting, as hard spheres 5 Å across, and with the products' parting, by detailed balance with such a meeting (or for a single product, with its falling apart at kT/h). They're forward rates, in the limit of high pressure, with any complex in a steady state. An error of 10 kJ/mol changes one eightfold at 300 °C. The shared entropies' error can be tenfold too, and isn't in the spread."}, "known_errors": ["Against measurements on small molecules, ωB97M-V missed three of our five marks. Its reaction enthalpies are off by 7 kJ/mol on average (8%) in 27 cases with no transition metal, which passed, and by 20 (24%) in 14 with one, which missed. Its 16 rates of abstraction are off threefold on average, which passed. Its 12 other rates are off twentyfold, and their changes between like cases by 106%, which missed. The worst are its only two of transition metals: Ti(NMe2)4 with NH3 is ten million times too slow, for no known reason, and Fe(CO)4 with H2, which changes spin, 20,000 times too fast. Its 20 activation energies are off by 7 kJ/mol (42%), which missed. In that order CCSD(T), which lacks that Ti case, is off by 6%, 16%, elevenfold, eightfold and 21%. Four more cases have no calculated rate. Nearly all the rates are of silanes and germanes, and none is of Mo, W, Ru, Rh or Ir, nor of an exchange between centres, a silylation, an addition to an oxo or a transfer of O.", "In 47 random cases with a rate, most of them small, a separate search from other random starts gave one over ten times higher in 1 (2%), by 300,000 times, and over ten times lower in 2.", "DFT refines only the potential's lowest saddle for a stage, unless that fails. "], "molecules": {"MoF6": {"spin": "singlet", "reacting_bonds": ["Mo–F 1.82 Å, order 0.97"], "charges_e": ["Mo +1.15"], "dipole_D": 0.0, "symmetry_number": 24}, "In(CH3)3": {"spin": "singlet", "reacting_bonds": ["In–C 2.15 Å, order 1.03"], "charges_e": ["In +0.60"], "dipole_D": 0.01, "symmetry_number": 6}, "Mo(CH3)F5": {"spin": "singlet", "reacting_bonds": ["Mo–C 2.11 Å, order 1.10"], "charges_e": ["Mo +1.07"], "dipole_D": 2.47, "symmetry_number": 1}, "In(CH3)2F": {"spin": "singlet", "reacting_bonds": ["In–F 1.98 Å, order 0.78"], "charges_e": ["In +0.68"], "dipole_D": 3.74, "symmetry_number": 2}}, "reaction_enthalpy_at_298_K_kJ_mol": {"ωB97M-V": 2.0, "PW6B95-D3(BJ)": -3.1, "PBE0-D3(BJ)": 5.8, "r²SCAN-D4": 17.3, "CCSD(T)": -2.9, "range": "20.4 kJ/mol, of values near zero", "signs": "differ"}, "of_which_zero_point_kJ_mol": 6.2, "reaction_entropy_at_298_K_J_mol_K": 4.1, "ωB97M-V_reaction_free_energy_at_1_bar_kJ_mol": {"100 °C": 0.1, "200 °C": -0.7, "300 °C": -1.6, "400 °C": -2.6}, "paths": [{"whole_spin": "singlet", "tries": 128, "path": "The lowest found. A lower one may exist.", "stages": [{"repeated": "So it was repeated in ωB97X-V, which gave any structure and vibrations here. ", "saddle_between": "the reactants' complex and the products' complex, by descents on the potential, whose saddle is like this one", "imaginary_mode_cm-1": "122i", "enthalpy_over_the_free_reactants_at_298_K_kJ_mol": {"ωB97M-V": 31.1, "PW6B95-D3(BJ)": 18.6, "PBE0-D3(BJ)": 29.9, "r²SCAN-D4": 14.8, "range": "16.3 kJ/mol, 69% of their mean size", "signs": "agree"}, "of_which_zero_point_kJ_mol": 7.5, "entropy_at_298_K_J_mol_K": -186.4, "parting": ["Mo–F 1.91 Å, order 0.70", "In–C 2.26 Å, order 0.67"], "forming": ["Mo–C 2.94 Å, order 0.42", "In–F 2.35 Å, order 0.11"], "charge_on_the_first_reactants_atoms_e": -0.03, "structure_Å": "Mo 0.00 0.00 0.00; F -1.08 1.42 -0.38; F -1.16 -0.70 -1.22; F 1.18 -1.04 -1.09; F 1.31 1.21 -0.36; F -0.29 0.64 1.68; F -0.35 -1.58 0.85; In 3.05 -1.62 0.20; C 2.16 -0.48 1.94; H 3.12 -0.75 2.44; H 2.12 0.61 1.99; H 1.37 -0.94 2.55; C 4.49 -0.40 -0.79; H 5.37 -0.25 -0.15; H 4.05 0.59 -1.00; H 4.82 -0.85 -1.74; C 2.62 -3.71 0.38; H 1.55 -3.84 0.58; H 2.89 -4.26 -0.53; H 3.18 -4.14 1.23"}], "lowest_complexes_found": [{"what": "the products' complex", "enthalpy_over_the_free_reactants_at_298_K_kJ_mol": {"ωB97M-V": -134.0, "PW6B95-D3(BJ)": -133.2, "PBE0-D3(BJ)": -112.9, "r²SCAN-D4": -116.4, "range": "21.1 kJ/mol, 17% of their mean size", "signs": "agree"}, "entropy_at_298_K_J_mol_K": -174.9, "parting": ["Mo–F 2.05 Å, order 0.53", "In–C 4.57 Å, order 0.00"], "forming": ["Mo–C 2.13 Å, order 1.10", "In–F 2.18 Å, order 0.27"], "other_bonds_between_the_two": ["F–In 2.21 Å, order 0.21"], "charge_on_the_first_reactants_atoms_e": -0.36}]}], "rates": {"°C": [100, 200, 300, 400], "log10_rate_constant_cm3_per_molecule_and_s": {"ωB97M-V": [-20.5, -19.5, -18.7, -18.2], "PW6B95-D3(BJ)": [-18.8, -18.1, -17.6, -17.2], "PBE0-D3(BJ)": [-20.4, -19.3, -18.6, -18.1], "r²SCAN-D4": [-18.3, -17.7, -17.3, -16.9], "range": [2.2, 1.8, 1.4, 1.3]}, "ωB97M-V_log10_chance_per_collision": [-10.9, -9.9, -9.2, -8.7], "ωB97M-V_limited_at_300_°C_by": "a saddle", "ωB97M-V_tunnelling_factor_at_the_highest_saddle": [1.0, 1.0, 1.0, 1.0]}, "doubts": ["Some of these results are doubtful; see the notes after them."], "notes_on_the_results": {"doubts": ["At 100 °C and 1 bar a complex's free energy in ωB97M-V is 68 kJ/mol under both the free reactants' and the products'. So once collisions have cooled it the pair can be held there, and the products may come far more slowly than this rate, which counts only free reactants."]}, "run_times": ["search over shapes, conformers and spins, with the learned potential OrbMol-v2, 4 runs (7 to 13 atoms): 15 to 46 s each on 4 vCPUs (AMD EPYC, Intel Xeon).", "ωB97X-D3(BJ) relaxations and vibrations, and single points in four functionals, in PySCF, 2 runs (7 to 10 atoms): 222 to 453 s each on 8 vCPUs (AMD EPYC, Intel Xeon).", "ωB97X-D3(BJ) relaxations and vibrations, and single points in four functionals, in PySCF, 2 runs (10 to 13 atoms): 242 to 356 s each on 4 vCPUs (AMD EPYC, Intel Xeon).", "search for a reaction's path, with the learned potential OrbMol-v2, 2 runs (20 atoms): 600 to 780 s each on 16 vCPUs (AMD EPYC).", "ωB97X-D3(BJ) saddle search and vibrations, and single points in four functionals, in PySCF (20 atoms): 2,673 s on 16 vCPUs (Intel Xeon).", "ωB97X-V saddle search and vibrations, and single points in four functionals, in PySCF (20 atoms): 2,952 s on 32 vCPUs (AMD EPYC).", "ωB97X-D3(BJ) relaxation of a complex, its vibrations, and single points in four functionals, in PySCF (20 atoms): 3,670 s on 16 vCPUs (AMD EPYC).", "CCSD(T) in a triple-zeta basis, and MP2 in that and a quadruple-zeta one, in PySCF, 2 runs (7 to 10 atoms): 585 to 1,304 s each on 16 vCPUs (AMD EPYC).", "CCSD(T) in a triple-zeta basis, and MP2 in that and a quadruple-zeta one, in PySCF, 2 runs (10 to 13 atoms): 203 to 517 s each on 8 vCPUs (AMD EPYC)."]}